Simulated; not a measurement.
{"material": "Pnma BiCuS₂(001) on Fm-3m MgO(100)", "family": "junctions of semiconductors and insulators", "design": {"substrate": "MgO", "film": "BiCuS2", "fit": 1}, "method": "One abrupt interface between two stoichiometric slabs in vacuum, at 0 K, with the film strained to the substrate. Indices are on the axes of each space group's standard setting. Each crystal was relaxed beforehand in r²SCAN+rVV10 in VASP. The learned potential PET-MAD ranked its faces and endings, and with D3 chose the arrangement, and but for magnetic metals and some other magnets set the film's thinning and inner displacements and each slab's far face, which DFT holds as they are. r²SCAN+rVV10 in our DFT code (PAW, 480 eV, dipole correction) relaxed up to 6 Å on each side of the interface, and the same atoms of each slab alone, for up to three pairs of endings. The values are those of the pair with the highest work of separation less the cost of its two cuts, which is the potential's less what the bare slabs gain in DFT. Band edges are those of the unstrained bulk crystals in HSE06, plus any spin–orbit shift, lined up by the atoms' potentials in each slab's middle, and followed to the interface along any field there. The spin–orbit shifts of BiCuS₂ are HSE06's own, on that build. They're how far the whole zone's edges move, against the mean potential, when the coupling is turned on.", "check_against_measurements": {"summary": "The valence offsets were compared with published measurements on 103 pairs, whatever face was measured, and the conduction offsets on 40, many of them derived from measured gaps. They were 0.91 and 0.93 eV off (root mean square). Half of the valence offsets were within 0.38 eV, but 19 missed by over 1 eV, and the worst by 3.9 eV. Sorted afterwards, those with a face that is said to be made neutral by a partly filled plane, or with a warning of a field, did no better than predicting no change, and those with a gap of over 6 eV were about 1.2 eV off. The work and the dipole are unchecked. About a fifth of the library was added after this comparison: most of its magnets, ordered alloys and semimetals, every crystal of over 24 atoms, and those with Pr, Nd or a noble gas.", "properties": {"valence offset": {"bar": "missed, with a mean error in a change of 0.92 eV, against a bar of 0.35 and 1.76 for predicting no change", "least_change_taken_as_resolved": "0.95 eV"}, "conduction offset": {"bar": "missed, with a mean error in a change of 0.70 eV, against a bar of 0.35 and 1.42 for predicting no change", "least_change_taken_as_resolved": "0.95 eV"}}}, "known_limit": "Our DFT code often warns that a k-mesh, which is shifted off Γ, lacks the crystal's symmetry. For 107 bulk crystals with that warning, the HSE06 gaps were within 0.1 eV of VASP's. Its effect on the slabs is untested.", "warnings": ["Nothing tests how far the two crystals would react in time, or whether this interface could be grown. Other faces, endings or oxygen contents can give very different values."], "caution": "Some of these results are doubtful; see the notes after them.", "substrate": {"formula": "MgO", "space_group": "Fm-3m", "lattice_lengths_A": [4.185, 4.185, 4.185], "face": "(100)", "cells_in_the_ending": 1, "outer_planes_before_relaxing": "MgO, MgO at 2.1 Å", "on_the_relaxed_bare_face": "each element's outermost atom lies at a depth of 0.0 Å for O and 0.0 Å for Mg", "hse06_gap_eV": 6.69, "r2scan_rvv10_gap_without_spin_orbit_coupling_eV": 5.78, "spin_orbit_coupling_included": false, "bare_ionisation_energy_eV": 6.3, "bare_electron_affinity_eV": -0.39}, "film": {"formula": "BiCuS2", "space_group": "Pnma", "lattice_lengths_A": [6.179, 3.892, 14.384], "face": "(001)", "cells_in_the_ending": 1, "outer_planes_before_relaxing": "CuS, S at 1.2 Å, Bi at 1.7 Å", "on_the_relaxed_bare_face": "each element's outermost atom lies at a depth of 0.0 Å for S, 0.7 Å for Cu and 1.7 Å for Bi", "note": "The lattice lengths are the unstrained crystal's, and the bare levels the strained film's.", "hse06_gap_eV": 1.08, "r2scan_rvv10_gap_without_spin_orbit_coupling_eV": 0.73, "spin_orbit_coupling_included": true, "bare_ionisation_energy_eV": 5.93, "bare_electron_affinity_eV": 4.85}, "fit": "3 cells of BiCuS₂(001) on 8 of MgO(100), with [100] along [011], in 70.0 Å² and 240 atoms; the film is strained by +1.4% and −4.2% in the plane and +1.1% along its normal", "values": {"valence_offset_eV": 0.63, "conduction_offset_eV": -4.98, "work_of_separation_J_per_m2": 0.34, "shortest_distance_across_A": 2.78, "interface_dipole_eV": 0.27, "alignment": "straddling (type I), with the lower conduction edge in BiCuS₂ and the higher valence edge in BiCuS₂"}, "standard_errors": {}, "definitions": {"valence_offset_eV": "The film's valence edge less the substrate's.", "conduction_offset_eV": "The film's conduction edge less the substrate's.", "work_of_separation_J_per_m2": "The energy to part the interface into two relaxed slabs, with the film still strained.", "shortest_distance_across_A": "The shortest distance between an atom of the substrate and one of the film.", "interface_dipole_eV": "How far joining raises the film's levels against the substrate's, from where a common vacuum level puts them."}, "search": ["the learned potential PET-MAD, with D3's dispersion, relaxed 32 placings, and has a work of separation of 0.67 J/m² for this one", "MgO ends, before relaxing and in one cell of its face, in MgO, MgO at 2.1 Å", "BiCuS₂ ends, before relaxing and in one cell of its face, in CuS, S at 1.2 Å, Bi at 1.7 Å"], "other_endings": [], "bonding": "shortest distance across 2.78 Å (S–Mg, the film's atom first); contacts within 1.17 times their covalent radii and 0.7 Å of both atoms' shortest: S–Mg 1.4 per nm² at 2.78 Å", "structure": {"cell_A": [[5.918, 0.0, 0.0], [0.0, 11.836, 0.0], [0.0, 0.0, 60.48]], "symbols": "Mg O Mg O Mg O Mg O Mg O Mg O Mg O Mg O Mg O Mg O Mg O Mg O Mg O Mg O Mg O Mg O Mg O Mg O Mg O Mg O Mg O Mg O Mg O Mg O Mg O Mg O Mg O Mg O Mg O Mg O Mg O Mg O Mg O Mg O Mg O Mg O Mg O Mg O Mg O Mg O Mg O Mg O Mg O Mg O Mg O Mg O Mg O Mg O Mg O Mg O Mg O Mg O Mg O Mg O Mg O Mg O Mg O Mg O Mg O Mg O Mg O Mg O Mg O Mg O Mg O Mg O Mg O Mg O Mg O Mg O Mg O Mg O S Cu S Bi Bi S Cu S S Cu S Bi Bi S Cu S S Cu S Bi Bi S Cu S S Cu S Bi Bi S Cu S S Cu S Bi Bi S Cu S S Cu S Bi Bi S Cu S S Cu S Bi Bi S Cu S S Cu S Bi Bi S Cu S S Cu S Bi Bi S Cu S S Cu S Bi Bi S Cu S S Cu S Bi Bi S Cu S S Cu S Bi Bi S Cu S", "substrate_atoms": 144, "positions_from_the_learned_potential_A": [[5.92, 11.84, 6.91], [1.48, 1.48, 6.9], [1.48, 1.48, 9.0], [5.92, 11.84, 9.02], [2.96, 2.96, 11.1], [1.48, 1.48, 11.11], [1.48, 1.48, 13.2], [0.0, 2.96, 13.2], [0.0, 0.0, 15.29], [1.48, 1.48, 15.29], [1.48, 1.48, 17.38], [2.96, 0.0, 17.38], [0.0, 0.0, 19.5], [1.48, 1.48, 19.45], [1.48, 1.48, 21.6], [0.0, 0.0, 21.55], [5.92, 11.82, 23.73], [1.49, 1.47, 23.67], [5.92, 2.96, 6.91], [1.48, 4.44, 6.9], [1.48, 4.44, 9.0], [5.92, 2.96, 9.02], [2.96, 5.92, 11.1], [1.48, 4.44, 11.11], [1.48, 4.44, 13.2], [0.0, 5.92, 13.2], [0.0, 2.96, 15.29], [1.48, 4.44, 15.29], [1.48, 4.44, 17.38], [2.96, 2.96, 17.38], [0.0, 2.96, 19.5], [1.48, 4.44, 19.45], [1.48, 4.44, 21.6], [0.0, 2.96, 21.56], [0.0, 2.96, 23.74], [1.49, 4.45, 23.67], [5.92, 5.92, 6.91], [1.48, 7.4, 6.9], [1.48, 7.4, 9.0], [5.92, 5.92, 9.02], [2.96, 8.88, 11.1], [1.48, 7.4, 11.11], [1.48, 7.4, 13.2], [0.0, 8.88, 13.2], [0.0, 5.92, 15.29], [1.48, 7.4, 15.29], [1.48, 7.4, 17.38], [2.96, 5.92, 17.38], [0.0, 5.92, 19.5], [1.48, 7.4, 19.45], [1.49, 7.4, 21.58], [0.0, 5.92, 21.55], [5.92, 5.93, 23.73], [1.5, 7.41, 23.63], [5.92, 8.88, 6.91], [1.48, 10.36, 6.9], [1.48, 10.36, 9.0], [5.92, 8.88, 9.02], [2.96, 11.84, 11.1], [1.48, 10.36, 11.11], [1.48, 10.36, 13.2], [5.92, 11.84, 13.2], [0.0, 8.88, 15.29], [1.48, 10.36, 15.29], [1.48, 10.36, 17.38], [2.96, 8.88, 17.38], [0.0, 8.88, 19.49], [1.48, 10.36, 19.45], [1.48, 10.36, 21.59], [0.0, 8.88, 21.54], [0.0, 8.88, 23.66], [1.5, 10.34, 23.63], [2.96, 11.84, 6.91], [4.44, 1.48, 6.9], [4.44, 1.48, 9.0], [2.96, 11.84, 9.02], [5.92, 2.96, 11.1], [4.44, 1.48, 11.11], [4.44, 1.48, 13.2], [2.96, 2.96, 13.2], [2.96, 0.0, 15.29], [4.44, 1.48, 15.29], [4.44, 1.48, 17.38], [5.92, 0.0, 17.38], [2.96, 0.0, 19.49], [4.44, 1.48, 19.45], [4.45, 1.48, 21.6], [2.96, 0.0, 21.54], [2.97, 11.84, 23.67], [4.43, 1.47, 23.66], [2.96, 2.96, 6.91], [4.44, 4.44, 6.9], [4.44, 4.44, 9.0], [2.96, 2.96, 9.02], [5.92, 5.92, 11.1], [4.44, 4.44, 11.11], [4.44, 4.44, 13.2], [2.96, 5.92, 13.2], [2.96, 2.96, 15.29], [4.44, 4.44, 15.29], [4.44, 4.44, 17.38], [5.92, 2.96, 17.38], [2.96, 2.96, 19.5], [4.44, 4.44, 19.45], [4.45, 4.44, 21.6], [2.96, 2.96, 21.55], [2.97, 2.96, 23.68], [4.43, 4.45, 23.66], [2.96, 5.92, 6.91], [4.44, 7.4, 6.9], [4.44, 7.4, 9.0], [2.96, 5.92, 9.02], [5.92, 8.88, 11.1], [4.44, 7.4, 11.11], [4.44, 7.4, 13.2], [2.96, 8.88, 13.2], [2.96, 5.92, 15.29], [4.44, 7.4, 15.29], [4.44, 7.4, 17.38], [5.92, 5.92, 17.38], [2.96, 5.92, 19.49], [4.44, 7.4, 19.45], [4.44, 7.4, 21.58], [2.96, 5.92, 21.54], [2.97, 5.92, 23.67], [4.43, 7.41, 23.62], [2.96, 8.88, 6.91], [4.44, 10.36, 6.9], [4.44, 10.36, 9.0], [2.96, 8.88, 9.02], [5.92, 11.84, 11.1], [4.44, 10.36, 11.11], [4.44, 10.36, 13.2], [2.96, 11.84, 13.2], [2.96, 8.88, 15.29], [4.44, 10.36, 15.29], [4.44, 10.36, 17.38], [5.92, 8.88, 17.38], [2.96, 8.88, 19.49], [4.44, 10.36, 19.45], [4.44, 10.36, 21.58], [2.96, 8.88, 21.53], [2.97, 8.88, 23.68], [4.43, 10.34, 23.62], [2.85, 2.96, 53.58], [4.95, 2.96, 52.87], [5.83, 0.99, 52.33], [2.42, 0.99, 51.87], [5.15, 2.98, 49.84], [1.73, 2.96, 49.38], [2.33, 0.98, 48.31], [4.58, 1.0, 48.18], [1.63, 1.0, 46.13], [5.29, 0.98, 46.0], [4.66, 2.96, 44.94], [2.16, 2.99, 44.43], [5.42, 0.97, 42.61], [2.92, 1.0, 42.1], [2.29, 2.98, 41.04], [0.04, 2.96, 40.91], [2.99, 2.95, 38.87], [5.25, 2.98, 38.74], [5.88, 1.0, 37.68], [2.46, 0.96, 37.16], [5.13, 2.99, 35.34], [1.71, 2.95, 34.83], [2.33, 0.98, 33.77], [4.58, 1.0, 33.64], [1.63, 1.0, 31.6], [5.29, 0.98, 31.47], [4.67, 2.96, 30.43], [2.17, 2.98, 29.94], [5.45, 1.01, 28.11], [3.0, 1.0, 27.39], [2.15, 2.97, 26.91], [0.0, 2.97, 26.4], [2.85, 6.91, 53.58], [4.95, 6.91, 52.87], [5.83, 4.93, 52.33], [2.42, 4.94, 51.87], [5.15, 6.92, 49.84], [1.73, 6.9, 49.38], [2.33, 4.92, 48.31], [4.58, 4.95, 48.18], [1.63, 4.95, 46.13], [5.29, 4.93, 46.0], [4.66, 6.9, 44.94], [2.16, 6.94, 44.43], [5.42, 4.91, 42.61], [2.92, 4.95, 42.1], [2.29, 6.92, 41.04], [0.04, 6.9, 40.91], [2.99, 6.9, 38.87], [5.25, 6.93, 38.74], [5.88, 4.95, 37.68], [2.46, 4.91, 37.16], [5.13, 6.93, 35.34], [1.71, 6.9, 34.83], [2.33, 4.92, 33.77], [4.58, 4.95, 33.64], [1.63, 4.95, 31.6], [5.29, 4.93, 31.47], [4.68, 6.92, 30.37], [2.17, 6.92, 29.93], [5.45, 4.93, 28.11], [3.0, 4.93, 27.39], [2.15, 6.9, 26.88], [0.01, 6.84, 26.38], [2.85, 10.86, 53.58], [4.95, 10.85, 52.87], [5.83, 8.88, 52.33], [2.42, 8.89, 51.87], [5.15, 10.87, 49.84], [1.73, 10.85, 49.38], [2.33, 8.87, 48.31], [4.58, 8.89, 48.18], [1.63, 8.9, 46.13], [5.29, 8.87, 46.0], [4.66, 10.85, 44.94], [2.16, 10.88, 44.43], [5.42, 8.86, 42.61], [2.92, 8.89, 42.1], [2.29, 10.87, 41.04], [0.04, 10.85, 40.91], [2.99, 10.85, 38.87], [5.25, 10.87, 38.74], [5.88, 8.9, 37.68], [2.46, 8.86, 37.16], [5.13, 10.88, 35.34], [1.71, 10.84, 34.83], [2.33, 8.87, 33.77], [4.58, 8.89, 33.64], [1.63, 8.9, 31.6], [5.29, 8.87, 31.47], [4.69, 10.84, 30.37], [2.17, 10.87, 29.93], [5.42, 8.89, 28.01], [3.01, 8.88, 27.21], [2.15, 10.87, 26.88], [0.0, 10.93, 26.38]], "relaxed_positions_A": [[5.92, 11.84, 6.91], [1.48, 1.48, 6.9], [1.48, 1.48, 9.0], [5.92, 11.84, 9.02], [2.96, 2.96, 11.1], [1.48, 1.48, 11.11], [1.48, 1.48, 13.2], [0.0, 2.96, 13.2], [0.0, 0.0, 15.29], [1.48, 1.48, 15.29], [1.48, 1.48, 17.38], [2.96, 0.0, 17.38], [0.0, 0.0, 19.48], [1.48, 1.48, 19.48], [1.48, 1.48, 21.59], [0.01, -0.0, 21.58], [5.92, 11.84, 23.68], [1.49, 1.48, 23.72], [5.92, 2.96, 6.91], [1.48, 4.44, 6.9], [1.48, 4.44, 9.0], [5.92, 2.96, 9.02], [2.96, 5.92, 11.1], [1.48, 4.44, 11.11], [1.48, 4.44, 13.2], [0.0, 5.92, 13.2], [0.0, 2.96, 15.29], [1.48, 4.44, 15.29], [1.48, 4.44, 17.38], [2.96, 2.96, 17.38], [0.0, 2.96, 19.48], [1.48, 4.44, 19.48], [1.48, 4.44, 21.59], [0.01, 2.96, 21.59], [0.0, 2.96, 23.69], [1.49, 4.44, 23.72], [5.92, 5.92, 6.91], [1.48, 7.4, 6.9], [1.48, 7.4, 9.0], [5.92, 5.92, 9.02], [2.96, 8.88, 11.1], [1.48, 7.4, 11.11], [1.48, 7.4, 13.2], [0.0, 8.88, 13.2], [0.0, 5.92, 15.29], [1.48, 7.4, 15.29], [1.48, 7.4, 17.38], [2.96, 5.92, 17.38], [0.0, 5.92, 19.48], [1.48, 7.4, 19.48], [1.49, 7.4, 21.58], [0.01, 5.92, 21.58], [5.92, 5.92, 23.68], [1.5, 7.4, 23.72], [5.92, 8.88, 6.91], [1.48, 10.36, 6.9], [1.48, 10.36, 9.0], [5.92, 8.88, 9.02], [2.96, 11.84, 11.1], [1.48, 10.36, 11.11], [1.48, 10.36, 13.2], [5.92, 11.84, 13.2], [0.0, 8.88, 15.29], [1.48, 10.36, 15.29], [1.48, 10.36, 17.38], [2.96, 8.88, 17.38], [0.0, 8.88, 19.48], [1.48, 10.36, 19.48], [1.49, 10.36, 21.58], [0.01, 8.88, 21.58], [0.0, 8.88, 23.65], [1.5, 10.35, 23.72], [2.96, 11.84, 6.91], [4.44, 1.48, 6.9], [4.44, 1.48, 9.0], [2.96, 11.84, 9.02], [5.92, 2.96, 11.1], [4.44, 1.48, 11.11], [4.44, 1.48, 13.2], [2.96, 2.96, 13.2], [2.96, 0.0, 15.29], [4.44, 1.48, 15.29], [4.44, 1.48, 17.38], [5.92, 0.0, 17.38], [2.96, 0.0, 19.48], [4.44, 1.48, 19.48], [4.45, 1.48, 21.58], [2.96, 0.0, 21.58], [2.97, 11.84, 23.65], [4.44, 1.47, 23.7], [2.96, 2.96, 6.91], [4.44, 4.44, 6.9], [4.44, 4.44, 9.0], [2.96, 2.96, 9.02], [5.92, 5.92, 11.1], [4.44, 4.44, 11.11], [4.44, 4.44, 13.2], [2.96, 5.92, 13.2], [2.96, 2.96, 15.29], [4.44, 4.44, 15.29], [4.44, 4.44, 17.38], [5.92, 2.96, 17.38], [2.96, 2.96, 19.48], [4.44, 4.44, 19.48], [4.45, 4.44, 21.58], [2.96, 2.96, 21.58], [2.97, 2.96, 23.66], [4.44, 4.45, 23.7], [2.96, 5.92, 6.91], [4.44, 7.4, 6.9], [4.44, 7.4, 9.0], [2.96, 5.92, 9.02], [5.92, 8.88, 11.1], [4.44, 7.4, 11.11], [4.44, 7.4, 13.2], [2.96, 8.88, 13.2], [2.96, 5.92, 15.29], [4.44, 7.4, 15.29], [4.44, 7.4, 17.38], [5.92, 5.92, 17.38], [2.96, 5.92, 19.48], [4.44, 7.4, 19.48], [4.44, 7.4, 21.58], [2.96, 5.92, 21.58], [2.97, 5.91, 23.65], [4.44, 7.41, 23.68], [2.96, 8.88, 6.91], [4.44, 10.36, 6.9], [4.44, 10.36, 9.0], [2.96, 8.88, 9.02], [5.92, 11.84, 11.1], [4.44, 10.36, 11.11], [4.44, 10.36, 13.2], [2.96, 11.84, 13.2], [2.96, 8.88, 15.29], [4.44, 10.36, 15.29], [4.44, 10.36, 17.38], [5.92, 8.88, 17.38], [2.96, 8.88, 19.48], [4.44, 10.36, 19.48], [4.44, 10.36, 21.58], [2.96, 8.88, 21.57], [2.97, 8.88, 23.65], [4.44, 10.35, 23.68], [2.83, 2.97, 53.72], [4.93, 2.96, 53.01], [5.81, 0.99, 52.47], [2.41, 0.99, 52.01], [5.13, 2.98, 49.98], [1.71, 2.96, 49.52], [2.31, 0.98, 48.45], [4.57, 1.0, 48.32], [1.61, 1.0, 46.27], [5.27, 0.98, 46.14], [4.64, 2.96, 45.08], [2.14, 2.99, 44.57], [5.4, 0.97, 42.75], [2.9, 1.0, 42.24], [2.27, 2.98, 41.18], [0.02, 2.96, 41.05], [2.97, 2.96, 39.01], [5.23, 2.98, 38.88], [5.86, 1.0, 37.82], [2.44, 0.96, 37.3], [5.11, 2.99, 35.48], [1.69, 2.95, 34.97], [2.31, 0.98, 33.91], [4.57, 1.0, 33.78], [1.61, 1.0, 31.74], [5.27, 0.98, 31.61], [4.65, 2.96, 30.56], [2.16, 2.98, 30.06], [5.42, 1.0, 28.16], [2.92, 0.98, 27.58], [2.1, 2.97, 27.01], [-0.05, 2.97, 26.47], [2.83, 6.91, 53.72], [4.93, 6.91, 53.01], [5.81, 4.93, 52.47], [2.41, 4.94, 52.01], [5.13, 6.92, 49.98], [1.71, 6.9, 49.52], [2.31, 4.92, 48.45], [4.57, 4.95, 48.32], [1.61, 4.95, 46.27], [5.27, 4.93, 46.14], [4.64, 6.9, 45.08], [2.14, 6.94, 44.57], [5.4, 4.91, 42.75], [2.9, 4.95, 42.24], [2.27, 6.92, 41.18], [0.02, 6.9, 41.05], [2.97, 6.9, 39.01], [5.23, 6.93, 38.88], [5.86, 4.95, 37.82], [2.44, 4.91, 37.3], [5.11, 6.93, 35.48], [1.69, 6.9, 34.97], [2.31, 4.92, 33.91], [4.57, 4.95, 33.78], [1.61, 4.95, 31.74], [5.27, 4.93, 31.61], [4.66, 6.91, 30.53], [2.16, 6.92, 30.05], [5.42, 4.93, 28.16], [2.92, 4.95, 27.58], [2.1, 6.92, 26.91], [-0.07, 6.88, 26.47], [2.83, 10.86, 53.72], [4.93, 10.85, 53.01], [5.81, 8.88, 52.47], [2.41, 8.89, 52.01], [5.13, 10.87, 49.98], [1.71, 10.85, 49.52], [2.31, 8.87, 48.45], [4.57, 8.89, 48.32], [1.61, 8.9, 46.27], [5.27, 8.87, 46.14], [4.64, 10.85, 45.08], [2.14, 10.88, 44.57], [5.4, 8.86, 42.75], [2.9, 8.89, 42.24], [2.27, 10.87, 41.18], [0.02, 10.85, 41.05], [2.97, 10.85, 39.01], [5.23, 10.87, 38.88], [5.86, 8.9, 37.82], [2.44, 8.86, 37.3], [5.11, 10.88, 35.48], [1.69, 10.85, 34.97], [2.31, 8.87, 33.91], [4.57, 8.89, 33.78], [1.61, 8.9, 31.74], [5.27, 8.87, 31.61], [4.66, 10.85, 30.53], [2.16, 10.87, 30.05], [5.4, 8.89, 28.13], [2.91, 8.89, 27.54], [2.1, 10.85, 26.92], [-0.07, 10.89, 26.47]], "largest_force_eV_per_A": 0.069}, "notes_on_the_results": {"warnings": ["The comparison with measurements had no search of the whole zone, and took every spin–orbit shift from r²SCAN, so it doesn't test how the edges of BiCuS₂ are found here."]}, "run_times": ["structure search with the learned potential PET-MAD and D3 (240 atoms): 281 s on 16 vCPUs (AMD EPYC).", "r²SCAN+rVV10 potentials and edges of a bulk crystal in our DFT code, 2 runs (2 to 16 atoms): 6 to 9 s each on 16 vCPUs (AMD EPYC, Intel Xeon).", "HSE06 band edges of a bulk crystal in our DFT code (2 atoms): 4 s on 16 vCPUs (AMD EPYC).", "HSE06 band edges of a bulk crystal in our DFT code (16 atoms): 8 s on 60 vCPUs (AMD EPYC).", "r²SCAN+rVV10 relaxation of a slab in our DFT code, 3 runs (96 to 240 atoms): 67 to 1,761 s each on 16 vCPUs (AMD EPYC).", "r²SCAN+rVV10 single point of a slab in our DFT code, 3 runs (96 to 240 atoms): 28 to 308 s each on 16 vCPUs (AMD EPYC).", "HSE06 band edges of MgO, at listed points and over the zone, in our DFT code (2 atoms): 10 s on 16 vCPUs (Intel Xeon).", "HSE06 band edges of BiCuS₂, at listed points and over the zone, in our DFT code (16 atoms): 25 s on 16 vCPUs (AMD EPYC).", "HSE06 band edges of BiCuS₂ over the zone, without and with spin–orbit coupling, each started from r²SCAN, in our DFT code (16 atoms): 782 s on 16 vCPUs (Intel Xeon)."]}